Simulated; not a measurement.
{"series": "Paramagnetic pairs with Hf on a site of La in hexagonal La₂O₃, at the charge -3", "what_changes": "its partner (a small v is a vacancy)", "about": "These values are gathered from the members' own records, and the series may have further members that aren't given here. A pair of members is compared in the methods that have both. The methods disagree on it if two put it in opposite orders, each by more than any stated margin, and it's otherwise too close to tell if one is within that margin. Signs are counted likewise. A percentage is null where the mean size is within the margin. Agreement between methods doesn't show that they're right.", "quantities": [{"quantity": "the principal hyperfine coupling of ¹³⁹La, for the shell and along the axis where it's largest in HSE06, in MHz", "methods_and_checks": ["These are calculated by DFT in VASP, in HSE06, a dielectric-dependent PBE0, r²SCAN and PBEsol, all at HSE06's static structure, with no spin–orbit coupling. Even in the hybrids, a small isotropic part can be off by tens of per cent or more for that reason, as each record's tests on radicals show. Each cell has one k-point. For the same spin density a coupling goes as 1/S. Against measured couplings, HSE06's median error in size was 7% for nuclei other than transition-metal guests' own, which passed our check, and 39% for those, which missed it: d³ and d⁵ ions were too small, and the d⁷ and d⁸ ions of Co, Ni and Cu too large."], "members": [{"member": "v_La, S = 1/2", "note": "its spin is spread widely; perhaps not the lowest state", "HSE06": 44.9}, {"member": "v_O, S = 1", "note": "on site 2 of O's 2 kinds (4 La at a mean 2.39 Å in the crystal); another state is close", "HSE06": 119.0, "DD-PBE0": 116.0, "r²SCAN": 140.0}]}, {"quantity": "the principal hyperfine coupling of ¹⁷O, for the shell and along the axis where it's largest in HSE06, in MHz", "methods_and_checks": ["These are calculated by DFT in VASP, in HSE06, a dielectric-dependent PBE0, r²SCAN and PBEsol, all at HSE06's static structure, with no spin–orbit coupling. Even in the hybrids, a small isotropic part can be off by tens of per cent or more for that reason, as each record's tests on radicals show. Each cell has one k-point. For the same spin density a coupling goes as 1/S. Against measured couplings, HSE06's median error in size was 7% for nuclei other than transition-metal guests' own, which passed our check, and 39% for those, which missed it: d³ and d⁵ ions were too small, and the d⁷ and d⁸ ions of Co, Ni and Cu too large."], "members": [{"member": "v_La, S = 1/2", "note": "its spin is spread widely; perhaps not the lowest state", "HSE06": -10.4}, {"member": "v_O, S = 1", "note": "on site 2 of O's 2 kinds (4 La at a mean 2.39 Å in the crystal); another state is close", "HSE06": -6.86, "DD-PBE0": -6.77, "r²SCAN": -8.81, "PBEsol": -4.17}]}]}